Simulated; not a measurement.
{"property": "how strain changes a point defect's energies", "host": "wurtzite GaN", "formula": "GaN", "defect": "As on a site of N paired with Ca on a site of Ga", "symbol": "As_N–Ca_Ga", "method": "Plane-wave PAW DFT, in a supercell of 300 sites with one k-point at Γ, Gaussian smearing of 0.01 eV and no symmetry, at 0 K and without vibrations, dispersion or spin–orbit coupling. Each charge starts from its own lowest site, structure and spin, which a search of many sites, rebonded shapes and random moves had found in r²SCAN and HSE06, without strain and with an older build. HSE06 relaxed the atoms to 0.005 eV/Å without strain, and to 0.01 at each strain of the series. DD-r²SCAN and r²SCAN each moved the atoms again, without strain. Each method has its own lattice and elastic constants, and its cutoff's middle is 510 eV in HSE06, 570 eV in DD-r²SCAN and 570 eV in r²SCAN. DD-r²SCAN is a dielectric-dependent global hybrid on r²SCAN, whose 18.4% of exact exchange is the inverse of r²SCAN's optical permittivity. G₀W₀ gives only the slope of the host's gap, on r²SCAN's orbitals and lattice and among 6×6×2 k-points, and warned that its gap or screening isn't converged. Each relaxed cell was searched for lower electronic states, with an open shell's net spin held. A strained one starts from the unstrained structure and magnetic order, so another form may come lower under strain. Dipoles come from the stress less the perfect supercell's, averaged over the defect's own symmetry. Charged formation energies have Kumagai and Oba's correction, with r²SCAN's static permittivity and its slope in the strain. Their dipoles take the band edge's own slope, in place of the program's estimated offset.", "known_error": "Against measurements, and as a share of their mean size, HSE06 missed the volumes of 12 dopants in Si, Ge, GaAs and diamond by 20% on average, the pressure shifts of 16 levels in Si, Ge, GaAs and InP by 19%, and the traceless dipoles of 6 defects in Si and diamond by 26%, with every clear sign right. Most of those levels' shifts are largely the band's own. No other host was checked, and so no oxide or nitride.", "definitions": "Strain and stress are positive in tension. The conventional cell's a lies along x and its b in the plane of x and y, and tensors are listed as xx, yy, zz, yz, xz and xy. The elastic dipole is minus the formation energy's slope in the strain, with the atoms' chemical potentials fixed. The relaxation volume is that energy's slope in the pressure, where 1 Å³ is 6.24 meV/GPa. It's the crystal's change of volume at a fixed number of sites. An atom's listed neighbours are only its nearest, and may leave out bonds that are over about a tenth longer. A charged defect's values depend on where its electrons go, and have the Fermi level tied to the valence band's top unless they name the conduction band. Where a strain splits either edge, dipoles and slopes take its mean, while the series takes the highest valence state and the lowest conduction one. Under biaxial strain the crystal is a film on the named plane with a free face, and under uniaxial stress a bar along the named direction with free sides, both by linear elasticity. Slopes are for the printed orientation under each equivalent plane or direction. The series takes at each sign the one that lowers the energy most, as if the defect could turn. Each charge is oriented and turned by itself, so the difference of two charges' printed slopes needn't be a level's. The values hold only for the printed form and its copies under the host's symmetry. Any form on an unlike site or along an unlike bond (basal instead of along c, or the reverse) wasn't strained, though it can lie close in energy and have slopes of the other sign.", "notes": ["By the search it can also take the charge -1, +3 and +4, at which it wasn't strained."], "host_crystal": {"space_group": "P6_3mc", "a_b_c_Å": {"HSE06": [3.185, 3.185, 5.178], "DD-r²SCAN": [3.171, 3.171, 5.157], "r²SCAN": [3.184, 3.184, 5.184]}, "volume_per_atom_Å3": {"HSE06": 11.37, "DD-r²SCAN": 11.23, "r²SCAN": 11.38}, "bulk_modulus_GPa": {"HSE06": 199, "DD-r²SCAN": 209, "r²SCAN": 196}, "elastic_constants_in_HSE06_GPa": {"C11": 368, "C12": 134, "C13": 96, "C33": 402, "C44": 101, "C66": 117}, "band_gap_eV": {"HSE06": 3.22, "DD-r²SCAN": 3.81, "r²SCAN": 2.37}, "gap_under_pressure_meV_per_GPa": {"HSE06": 38.6, "DD-r²SCAN": 37.6, "r²SCAN": 35.7, "G₀W₀": 46.2}, "dipole_to_add_per_unit_charge_for_the_conduction_band_in_HSE06_eV": [5.9, 5.9, 11.2, 0.0, 0.0, 0.0]}, "states": [{"charge": 2, "net_spin_μB": 1, "structure_in_HSE06": {"point_group_within_0.04_Å": "1", "in_words": "One As has 1 N at 1.88 Å and 2 Ga at 2.35 to 2.39 Å, and lies 0.71 Å from a site of N, which in the perfect crystal has 4 neighbours at a mean 1.95 Å. One Ca lies between the sites, with 3 N at 2.17 to 2.23 Å, 4 Ga at 2.54 to 2.81 Å, 3 N at 2.57 to 2.65 Å and 1 As at 2.75 Å. A site of Ga, which in the perfect crystal has 4 neighbours at a mean 1.95 Å, is empty, with 1 As at 1.43 Å, 1 N at 1.74 Å and 2 N at 2.23 to 2.24 Å from its middle. The host's other largest moves are N by 0.71 Å, Ga by 0.57 Å, Ga by 0.35 Å and Ga by 0.31 Å. The largest moments, in μB, are 0.40 on As.", "nearest_atoms_Å": ["As -0.96 -0.82 -0.59", "Ca 1.03 0.71 0.54", "N 0.89 -1.07 -0.79", "N -0.09 0.09 2.29", "N -0.02 2.22 -0.68", "Ga -1.64 -2.93 0.20", "Ga -1.64 -0.74 -2.88", "Ga 1.52 3.15 -0.02", "N 3.08 0.10 1.97", "N 1.49 2.85 1.96", "N 3.09 1.96 -0.57", "Ga 3.64 0.30 0.16", "Ga 1.48 -0.91 2.77", "Ga -0.14 1.97 2.76"]}, "Bader_charges_and_volumes_in_HSE06": "As -0.05 e and 20.4 Å³; Ca +1.40 e and 10.2 Å³; the perfect host's Ga +1.69 e and 9.1 Å³; the perfect host's N -1.69 e and 13.7 Å³", "elastic_dipole_eV": {"HSE06": [22.1, 39.4, 32.3, -5.0, -2.2, 1.4], "DD-r²SCAN": [22.9, 40.9, 33.6, -5.1, -2.3, 1.5], "r²SCAN": [21.9, 39.1, 32.1, -4.8, -2.3, 1.4]}, "relaxation_volume_Å3": {"HSE06": 25.2, "DD-r²SCAN": 24.9, "r²SCAN": 25.4}, "relaxation_volume_with_the_Fermi_level_at_the_conduction_band_Å3": {"HSE06": 37.6, "DD-r²SCAN": 36.9, "r²SCAN": 36.8}, "slopes_of_the_formation_energy": {"meV_per_%_of_biaxial_strain": {"(0 0 1)": {"HSE06": -460, "DD-r²SCAN": -474, "r²SCAN": -459}}, "meV_per_%_of_strain_under_uniaxial_stress": {"[1 0 0]": {"HSE06": -42, "DD-r²SCAN": -40, "r²SCAN": -41}, "[1 1 0]": {"HSE06": -230, "DD-r²SCAN": -236, "r²SCAN": -228}, "[0 1 0]": {"HSE06": -197, "DD-r²SCAN": -202, "r²SCAN": -196}}}}, {"charge": 1, "net_spin_μB": 0, "structure_in_HSE06": {"point_group_within_0.1_Å": "1", "in_words": "One Ca has 3 N at 2.20 to 2.23 Å, 1 As at 2.67 Å and 2 Ga at 3.18 Å, and lies 0.15 Å from a site of Ga, which in the perfect crystal has 4 neighbours at a mean 1.95 Å. One As has 1 N at 2.00 Å, 3 Ga at 2.23 to 2.35 Å and 1 Ca at 2.67 Å, and lies 0.87 Å from a site of N, which in the perfect crystal has 4 neighbours at a mean 1.95 Å. The host's other largest moves are Ga by 0.62 Å, Ga by 0.43 Å, N by 0.40 Å and Ga by 0.39 Å.", "nearest_atoms_Å": ["Ca -1.17 0.55 0.35", "As 1.17 -0.55 -0.35", "N 3.16 -0.43 -0.25", "N -1.22 2.67 -0.25", "N -3.03 -0.44 -0.26", "N -1.22 0.59 2.59", "Ga 2.14 1.08 0.80", "Ga 0.38 -2.51 0.62", "Ga 0.38 -0.31 -2.56", "Ga -1.24 2.51 -2.15", "Ga -2.90 -0.35 -2.15"]}, "Bader_charges_and_volumes_in_HSE06": "Ca +1.44 e and 11.9 Å³; As -0.43 e and 19.8 Å³", "elastic_dipole_eV": {"HSE06": [21.9, 41.0, 34.3, -0.2, 1.4, 2.7], "DD-r²SCAN": [22.7, 42.3, 35.2, -0.2, 1.2, 2.6], "r²SCAN": [21.8, 40.7, 33.9, -0.1, 1.2, 2.4]}, "relaxation_volume_Å3": {"HSE06": 26.1, "DD-r²SCAN": 25.6, "r²SCAN": 26.2}, "relaxation_volume_with_the_Fermi_level_at_the_conduction_band_Å3": {"HSE06": 32.3, "DD-r²SCAN": 31.7, "r²SCAN": 31.9}, "slopes_of_the_formation_energy": {"meV_per_%_of_biaxial_strain": {"(0 0 1)": {"HSE06": -464, "DD-r²SCAN": -479, "r²SCAN": -465}}, "meV_per_%_of_strain_under_uniaxial_stress": {"[1 0 0]": {"HSE06": -32, "DD-r²SCAN": -31, "r²SCAN": -32}, "[1 1 0]": {"HSE06": -252, "DD-r²SCAN": -255, "r²SCAN": -247}, "[0 1 0]": {"HSE06": -190, "DD-r²SCAN": -197, "r²SCAN": -192}}}}, {"charge": 0, "net_spin_μB": 1, "structure_in_HSE06": {"point_group_within_0.04_Å": "3m", "in_words": "One Ca has 3 N at 2.18 Å, 1 N at 2.49 Å, 1 As at 2.63 Å and 3 Ga at 2.83 Å, and lies 0.62 Å from a site of Ga, which in the perfect crystal has 4 neighbours at a mean 1.95 Å. One As has 3 Ga at 2.28 Å and 1 Ca at 2.63 Å, and lies on a site of N, which in the perfect crystal has 4 neighbours at a mean 1.95 Å. The host's other largest moves are N by 0.36 Å, N by 0.36 Å, N by 0.36 Å and Ga by 0.36 Å. The largest moments, in μB, are 0.53 on As and 0.10 on Ca.", "nearest_atoms_Å": ["Ca 0.00 0.00 -1.32", "As 0.00 0.00 1.32", "N 1.89 -1.09 -1.44", "N -1.89 -1.09 -1.44", "N 0.00 2.18 -1.44", "Ga -1.89 -1.09 1.96", "Ga 0.00 2.19 1.96", "Ga 1.90 -1.09 1.96", "N 0.00 0.00 -3.81", "Ga 1.71 -0.99 -3.34", "Ga -1.71 -0.99 -3.34", "Ga 0.00 1.97 -3.34"]}, "Bader_charges_and_volumes_in_HSE06": "Ca +1.40 e and 11.0 Å³; As -0.82 e and 23.5 Å³", "elastic_dipole_eV": {"HSE06": [39.5, 39.5, 20.8, 0.0, 0.0, 0.0], "DD-r²SCAN": [41.0, 41.0, 21.6, 0.0, 0.0, 0.0], "r²SCAN": [39.1, 39.1, 20.3, 0.0, 0.0, 0.0]}, "relaxation_volume_Å3": {"HSE06": 26.8, "DD-r²SCAN": 26.5, "r²SCAN": 26.8}, "slopes_of_the_formation_energy": {"meV_per_%_of_biaxial_strain": {"(0 0 1)": {"HSE06": -690, "DD-r²SCAN": -715, "r²SCAN": -687}}, "meV_per_%_of_strain_under_uniaxial_stress": {"[1 0 0], [1 1 0], [0 1 0]": {"HSE06": -235, "DD-r²SCAN": -241, "r²SCAN": -232}}}}], "levels": [{"transition": "(+2/+1)", "above_the_valence_band_eV": {"HSE06": 0.54, "DD-r²SCAN": 0.77, "r²SCAN": 0.16}, "growth_of_its_distance_from_the_valence_band_meV_per_GPa": {"HSE06": 6, "DD-r²SCAN": 5, "r²SCAN": 5}, "growth_of_its_distance_from_the_conduction_band_meV_per_GPa": {"HSE06": 33, "DD-r²SCAN": 33, "r²SCAN": 30}}, {"transition": "(+1/0)", "notes": ["These charges' lowest forms are different centres, on unlike sites, along unlike axes or with their parts exchanged. So this level and its shifts hold only if the defect can move from one to the other."], "above_the_valence_band_eV": {"HSE06": 0.76, "DD-r²SCAN": 0.81, "r²SCAN": 0.09}, "growth_of_its_distance_from_the_valence_band_meV_per_GPa": {"HSE06": 4, "DD-r²SCAN": 5, "r²SCAN": 4}, "growth_of_its_distance_from_the_conduction_band_meV_per_GPa": {"HSE06": 35, "DD-r²SCAN": 33, "r²SCAN": 32}}], "agreement_of_the_methods": "Each of the defect's volumes and slopes has 3 methods. Of the 19 that aren't close to zero, they agree on every sign, and their range is a median 3% of the largest size. They agree on the order of the charges' volumes.", "series_in_HSE06": {"hydrostatic_pressure": {"volume_change_%": [-1.5, 0.0, 1.5], "pressure_GPa": [3.09, 0.0, -2.88], "band_gap_eV": [3.341, 3.225, 3.11], "charge_+2": {"change_in_formation_energy_meV": [467, 0, -466], "the_same_at_the_conduction_band_meV": [699, 0, -695], "mean_distance_from_As_to_its_1_nearest_N_Å": [1.877, 1.878, 1.878], "mean_distance_from_Ca_to_its_3_nearest_N_Å": [2.192, 2.203, 2.214]}, "charge_+1": {"change_in_formation_energy_meV": [486, 0, -487], "the_same_at_the_conduction_band_meV": [603, 0, -602], "mean_distance_from_Ca_to_its_3_nearest_N_Å": [2.202, 2.212, 2.222], "mean_distance_from_As_to_its_1_nearest_N_Å": [1.999, 1.998, 1.994]}, "charge_0": {"change_in_formation_energy_meV": [504, 0, -493], "mean_distance_from_Ca_to_its_3_nearest_N_Å": [2.172, 2.182, 2.193], "mean_distance_from_As_to_its_3_nearest_Ga_Å": [2.271, 2.28, 2.289]}, "(+2/+1)_above_the_valence_band_eV": [0.564, 0.544, 0.523], "(+1/0)_between_different_centres_above_the_valence_band_eV": [0.78, 0.762, 0.756]}, "biaxial_strain_on_(0 0 1)": {"strain_%": [-2.0, -1.0, 0.0, 1.0, 2.0], "stress_GPa": [-9.77, -4.71, 0.0, 4.37, 8.4], "volume_change_per_unit_strain": 1.52, "band_gap_eV": [3.321, 3.282, 3.225, 3.094, 2.944], "rise_of_the_valence_top_beyond_its_mean_slope_meV": [15, 4, 0, 62, 137], "charge_+2": {"change_in_formation_energy_meV": [808, 438, 0, -358, -724], "the_same_at_the_conduction_band_meV": [1000, 552, 0, -619, -1286], "mean_distance_from_As_to_its_1_nearest_N_Å": [1.926, 1.883, 1.878, 1.88, 1.886], "mean_distance_from_Ca_to_its_3_nearest_N_Å": [2.186, 2.193, 2.203, 2.214, 2.225]}, "charge_+1": {"change_in_formation_energy_meV": [888, 455, 0, -419, -853], "the_same_at_the_conduction_band_meV": [984, 512, 0, -550, -1134], "mean_distance_from_Ca_to_its_3_nearest_N_Å": [2.187, 2.2, 2.212, 2.225, 2.237], "mean_distance_from_As_to_its_1_nearest_N_Å": [1.995, 1.999, 1.998, 1.992, 1.987]}, "charge_0": {"change_in_formation_energy_meV": [1411, 698, 0, -682, -1347], "mean_distance_from_Ca_to_its_3_nearest_N_Å": [2.149, 2.165, 2.182, 2.2, 2.218], "mean_distance_from_As_to_its_3_nearest_Ga_Å": [2.258, 2.268, 2.28, 2.292, 2.305]}, "(+2/+1)_above_the_valence_band_eV": [0.625, 0.561, 0.544, 0.483, 0.416], "(+1/0)_between_different_centres_above_the_valence_band_eV": [1.285, 1.006, 0.762, 0.499, 0.268], "notes": ["At +2%, the two levels of the charge +1 are in reverse order, so these forms give it no stable range there, though another of its centres might."]}, "uniaxial_stress_along_[1 0 0]_unless_another_is_named": {"strain_%": [-1.0, 0.0, 1.0], "stress_GPa": [-3.15, 0.0, 3.02], "volume_change_per_unit_strain": 0.52, "band_gap_eV": [3.206, 3.225, 3.166], "rise_of_the_valence_top_beyond_its_mean_slope_meV": [39, 0, 36], "charge_+2": {"direction": ["[1 0 0]", null, "[1 1 0]"], "change_in_formation_energy_meV": [114, 0, -165], "the_same_at_the_conduction_band_meV": [76, 0, -283], "mean_distance_from_As_to_its_1_nearest_N_Å": [1.876, 1.878, 1.873], "mean_distance_from_Ca_to_its_3_nearest_N_Å": [2.2, 2.203, 2.205]}, "charge_+1": {"direction": ["[1 0 0]", null, "[1 1 0]"], "change_in_formation_energy_meV": [64, 0, -226], "the_same_at_the_conduction_band_meV": [45, 0, -284], "mean_distance_from_Ca_to_its_3_nearest_N_Å": [2.208, 2.212, 2.215], "mean_distance_from_As_to_its_1_nearest_N_Å": [1.997, 1.998, 1.991]}, "charge_0": {"change_in_formation_energy_meV": [231, 0, -238], "mean_distance_from_Ca_to_its_3_nearest_N_Å": [2.177, 2.182, 2.188], "mean_distance_from_As_to_its_3_nearest_Ga_Å": [2.276, 2.28, 2.284]}, "(+2/+1)_above_the_valence_band_eV": [0.495, 0.544, 0.484], "(+1/0)_between_different_centres_above_the_valence_band_eV": [0.93, 0.762, 0.75]}}, "run_times": ["HSE06 relaxation and search for lower states of the perfect supercell, in the DFT code (300 atoms): 44 s on one H100.", "HSE06 relaxation and search for lower states, in the DFT code, 3 runs (300 atoms): 52 to 64 s each on one H100.", "HSE06 relaxations and searches for lower states under strain of the perfect supercell, in the DFT code, 4 runs (300 atoms): 83 to 145 s each on one H200.", "HSE06 relaxations and searches for lower states under strain, in the DFT code, 3 runs (300 atoms): 313 to 372 s each on one H100.", "DD-r²SCAN relaxation and search for lower states of the perfect supercell, in the DFT code (300 atoms): 58 s on one H200.", "DD-r²SCAN relaxation and search for lower states, in the DFT code, 3 runs (300 atoms): 72 to 84 s each on one H100.", "r²SCAN relaxation and search for lower states of the perfect supercell, in the DFT code (300 atoms): 103 s on 32 vCPUs (AMD EPYC).", "r²SCAN relaxation and search for lower states, in the DFT code, 3 runs (300 atoms): 166 to 519 s each on 32 vCPUs (AMD EPYC 9755, Intel Xeon 6975P-C, Intel Xeon Platinum 8488C)."]}